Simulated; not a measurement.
{"material": "P2₁ HfZrO₄(001) [ferroelectric hafnia (100)] on Fm-3m SrSe(100)", "family": "junctions of semiconductors and insulators", "design": {"substrate": "SrSe", "film": "HfZrO4 P2_1", "fit": 1}, "method": "One abrupt interface between two stoichiometric slabs in vacuum, at 0 K, with the film strained to the substrate. Indices are on the axes of each space group's standard setting. Each crystal was relaxed beforehand in r²SCAN+rVV10 in VASP. The learned potential PET-MAD ranked its faces and endings, and with D3 chose the arrangement, and but for magnetic metals and some other magnets set the film's thinning and inner displacements and each slab's far face, which DFT holds as they are. r²SCAN+rVV10 in our DFT code (PAW, 480 eV, dipole correction) relaxed up to 6 Å on each side of the interface, and the same atoms of each slab alone, for up to three pairs of endings. The values are those of the pair with the highest work of separation less the cost of its two cuts, which is the potential's less what the bare slabs gain in DFT. Band edges are those of the unstrained bulk crystals in HSE06, plus any spin–orbit shift from r²SCAN in VASP, lined up by the atoms' potentials in each slab's middle, and followed to the interface along any field there.", "check_against_measurements": {"summary": "The valence offsets were compared with published measurements on 103 pairs, whatever face was measured, and the conduction offsets on 40, many of them derived from measured gaps. They were 0.91 and 0.93 eV off (root mean square). Half of the valence offsets were within 0.38 eV, but 19 missed by over 1 eV, and the worst by 3.9 eV. Sorted afterwards, those with a face that is said to be made neutral by a partly filled plane, or with a warning of a field, did no better than predicting no change, and those with a gap of over 6 eV were about 1.2 eV off. The work and the dipole are unchecked. About a fifth of the library was added after this comparison: most of its magnets, ordered alloys and semimetals, every crystal of over 24 atoms, and those with Pr, Nd or a noble gas.", "properties": {"valence offset": {"bar": "missed, with a mean error in a change of 0.92 eV, against a bar of 0.35 and 1.76 for predicting no change", "least_change_taken_as_resolved": "0.95 eV"}, "conduction offset": {"bar": "missed, with a mean error in a change of 0.70 eV, against a bar of 0.35 and 1.42 for predicting no change", "least_change_taken_as_resolved": "0.95 eV"}}}, "known_limit": "Our DFT code often warns that a k-mesh, which is shifted off Γ, lacks the crystal's symmetry. For 107 bulk crystals with that warning, the HSE06 gaps were within 0.1 eV of VASP's. Its effect on the slabs is untested.", "warnings": ["Under this face, HfZrO₄'s ordered cell has planes with unlike shares of Hf and Zr, where a random alloy's are alike. So its bare levels and the values belong to this ordering and ending, and needn't be the alloy's.", "HfZrO₄ is a small ordered cell, which stands for a crystal whose mixed atoms are usually disordered. Its gap and band edges may differ from a random one's by a few tenths of an eV.", "Nothing tests how far the two crystals would react in time, or whether this interface could be grown. Other faces, endings or oxygen contents can give very different values."], "caution": "Some of these results are doubtful; see the notes after them.", "substrate": {"formula": "SrSe", "space_group": "Fm-3m", "lattice_lengths_A": [6.251, 6.251, 6.251], "face": "(100)", "cells_in_the_ending": 1, "outer_planes_before_relaxing": "SrSe, SrSe at 3.1 Å", "on_the_relaxed_bare_face": "each element's outermost atom lies at a depth of 0.0 Å for Se and 0.1 Å for Sr", "hse06_gap_eV": 2.94, "r2scan_rvv10_gap_without_spin_orbit_coupling_eV": 2.6, "spin_orbit_coupling_included": true, "bare_ionisation_energy_eV": 4.92, "bare_electron_affinity_eV": 1.98}, "film": {"formula": "HfZrO4", "space_group": "P2_1", "lattice_lengths_A": [5.039, 5.06, 5.247], "face": "(001)", "cells_in_the_ending": 1, "outer_planes_before_relaxing": "O, O at 0.5 Å, Hf at 1.0 Å, Hf at 1.4 Å (the cut goes through a plane of O₂, and leaves it partly filled, with O)", "on_the_relaxed_bare_face": "each element's outermost atom lies at a depth of 0.0 Å for O, 0.9 Å for Hf and 3.5 Å for Zr", "note": "The lattice lengths are the unstrained crystal's, and the bare levels the strained film's.", "hse06_gap_eV": 5.72, "r2scan_rvv10_gap_without_spin_orbit_coupling_eV": 4.6, "spin_orbit_coupling_included": true, "bare_ionisation_energy_eV": 8.7, "bare_electron_affinity_eV": 2.98}, "fit": "4 cells of HfZrO₄(001) on 5 of SrSe(100), with [010] along [01-3], in 97.7 Å² and 252 atoms; the film is strained by −1.9% and −2.3% in the plane and +1.8% along its normal", "values": {"valence_offset_eV": -2.69, "conduction_offset_eV": 0.09, "work_of_separation_J_per_m2": 0.79, "shortest_distance_across_A": 2.43, "interface_dipole_eV": 1.09, "alignment": "between types I and II, as the two conduction edges are nearly level"}, "standard_errors": {}, "definitions": {"valence_offset_eV": "The film's valence edge less the substrate's.", "conduction_offset_eV": "The film's conduction edge less the substrate's.", "work_of_separation_J_per_m2": "The energy to part the interface into two relaxed slabs, with the film still strained.", "shortest_distance_across_A": "The shortest distance between an atom of the substrate and one of the film.", "interface_dipole_eV": "How far joining raises the film's levels against the substrate's, from where a common vacuum level puts them."}, "search": ["the learned potential PET-MAD, with D3's dispersion, relaxed 32 placings of 2 pairs of endings, and has a work of separation of 0.82 J/m² for this one", "SrSe ends, before relaxing and in one cell of its face, in SrSe, SrSe at 3.1 Å", "HfZrO₄ ends, before relaxing and in one cell of its face, in O, O at 0.5 Å, Hf at 1.0 Å, Hf at 1.4 Å (the cut goes through a plane of O₂, and leaves it partly filled, with O)", "HfZrO₄'s indices are on its ordered cell's axes, and its (001) is the (100) face of its parent ferroelectric hafnia", "HfZrO₄ is chiral, and the search may have laid it in either hand"], "other_endings": ["in the same DFT with HfZrO₄ ending in O, O at 0.5 Å, Zr at 1.1 Å, Zr at 1.4 Å (the cut goes through a plane of O₂, and leaves it partly filled, with O), which ranks 0.20 J/m² behind: valence offset −2.65 eV, conduction offset +0.13 eV, dipole +0.26 eV and work of separation 0.60 J/m², with a bare ionisation energy of 7.84 eV for HfZrO₄ and O–Sr nearest across (its joined cell's furthest atom, of O, moved 1.91 Å; less sure, for a rearranged joined cell and a rearranged bare slab)"], "bonding": "shortest distance across 2.43 Å (O–Sr, the film's atom first); contacts within 1.17 times their covalent radii and 0.7 Å of both atoms' shortest: O–Sr 8.2 per nm² at 2.43–2.91 Å, Hf–Se 2.0 per nm² at 2.59–2.77 Å", "structure": {"cell_A": [[4.42, 8.84, 0.0], [-8.84, 4.42, 0.0], [0.0, 0.0, 53.76]], "symbols": "Sr Se Sr Se Sr Se Sr Se Sr Se Sr Se Sr Se Sr Se Sr Se Sr Se Sr Se Sr Se Sr Se Sr Se Sr Se Sr Se Sr Se Sr Se Sr Se Sr Se Sr Se Sr Se Sr Se Sr Se Sr Se Sr Se Sr Se Sr Se Sr Se Sr Se O O Zr Zr O O O O Hf Hf O O O O Zr Zr O O O O Hf Hf O O O O Zr Zr O O O O Hf Hf O O O O Zr Zr O O O O Hf Hf O O O O Zr Zr O O O O Hf Hf O O O O Zr Zr O O O O Hf Hf O O O O Zr Zr O O O O Hf Hf O O O O Zr Zr O O O O Hf Hf O O O O Zr Zr O O O O Hf Hf O O O O Zr Zr O O O O Hf Hf O O O O Zr Zr O O O O Hf Hf O O O O Zr Zr O O O O Hf Hf O O O O Zr Zr O O O O Hf Hf O O O O Zr Zr O O O O Hf Hf O O O O Zr Zr O O O O Hf Hf O O O O Zr Zr O O O O Hf Hf O O", "substrate_atoms": 60, "positions_from_the_learned_potential_A": [[-2.21, 6.63, 7.52], [-4.42, 4.42, 7.44], [-4.42, 4.43, 10.56], [-2.21, 6.63, 10.58], [-2.21, 6.63, 13.69], [-4.42, 4.42, 13.69], [-4.42, 4.42, 16.82], [-2.21, 6.63, 16.82], [-2.2, 6.64, 19.93], [-4.38, 4.46, 19.95], [-4.65, 4.42, 23.25], [-1.98, 6.78, 23.92], [-2.21, 11.05, 7.52], [-4.42, 8.84, 7.44], [-4.42, 8.85, 10.56], [-2.21, 11.05, 10.58], [-2.21, 11.05, 13.69], [-4.42, 8.84, 13.69], [-4.42, 8.84, 16.82], [-2.21, 11.05, 16.82], [-2.19, 11.04, 19.97], [-4.38, 8.81, 19.95], [-4.48, 8.93, 23.21], [-2.25, 11.05, 22.95], [-6.63, 6.63, 7.52], [0.0, 0.0, 7.44], [-8.84, 4.43, 10.56], [-6.63, 6.63, 10.58], [-6.63, 6.63, 13.69], [0.0, 0.0, 13.69], [0.0, 0.0, 16.82], [-6.63, 6.63, 16.82], [-6.64, 6.63, 19.91], [4.39, 8.84, 19.83], [-4.45, 13.19, 22.93], [-6.66, 6.6, 22.83], [2.21, 6.63, 7.52], [0.0, 4.42, 7.44], [0.0, 4.43, 10.56], [2.21, 6.63, 10.58], [2.21, 6.63, 13.69], [0.0, 4.42, 13.69], [0.0, 4.42, 16.82], [2.21, 6.63, 16.82], [2.2, 6.61, 19.97], [-0.05, 4.43, 19.95], [0.12, 4.28, 23.19], [2.2, 6.61, 22.96], [-2.21, 2.21, 7.52], [0.0, 8.84, 7.44], [0.0, 8.85, 10.56], [-2.21, 2.21, 10.58], [-2.21, 2.21, 13.69], [0.0, 8.84, 13.69], [0.0, 8.84, 16.82], [-2.21, 2.21, 16.82], [-2.24, 2.21, 19.98], [-0.02, 8.82, 19.96], [0.13, 8.94, 23.32], [-2.22, 2.2, 23.04], [-1.32, 8.38, 46.32], [-2.4, 11.9, 46.14], [-4.13, 11.2, 45.35], [-5.13, 3.47, 45.15], [-3.13, 9.76, 44.46], [-4.54, 12.77, 44.16], [-5.62, 10.55, 43.67], [-2.01, 12.02, 43.3], [-1.83, 10.04, 42.71], [-7.49, 4.6, 42.38], [-3.61, 10.14, 41.82], [-0.42, 10.7, 41.36], [-1.53, 8.5, 41.08], [-6.94, 3.61, 40.55], [-4.19, 11.19, 40.04], [-5.13, 3.38, 39.69], [-2.91, 9.88, 39.18], [-4.46, 12.71, 38.59], [-5.57, 10.5, 38.44], [-6.27, 3.24, 37.87], [-1.8, 10.01, 37.37], [-7.51, 4.57, 37.02], [-3.61, 10.2, 36.51], [-0.43, 10.7, 35.95], [-1.54, 8.49, 35.79], [-6.94, 3.61, 35.21], [-4.19, 11.19, 34.7], [-5.13, 3.38, 34.35], [-2.91, 9.88, 33.84], [-4.46, 12.71, 33.26], [-5.57, 10.5, 33.1], [-6.27, 3.24, 32.54], [-1.81, 10.01, 32.03], [-7.51, 4.57, 31.68], [-3.61, 10.2, 31.18], [-0.41, 10.68, 30.68], [-1.57, 8.48, 30.35], [-6.94, 3.5, 29.9], [-4.17, 11.24, 29.33], [-5.12, 3.29, 29.07], [-3.36, 9.66, 28.29], [-4.54, 12.88, 28.04], [-5.65, 10.75, 27.58], [-2.14, 11.89, 27.23], [-1.68, 10.11, 26.48], [-7.5, 4.57, 26.47], [-3.45, 9.6, 25.53], [-0.04, 10.52, 25.43], [-3.53, 3.95, 46.32], [-4.61, 7.48, 46.14], [-6.34, 6.78, 45.35], [-2.92, 7.89, 45.15], [-5.34, 5.34, 44.46], [-6.76, 8.35, 44.16], [-7.83, 6.13, 43.67], [-4.22, 7.6, 43.3], [-4.04, 5.62, 42.71], [-5.28, 9.02, 42.38], [-5.82, 5.72, 41.82], [-2.63, 6.28, 41.36], [-3.74, 4.08, 41.08], [-4.73, 8.03, 40.55], [-6.4, 6.77, 40.04], [-2.92, 7.8, 39.69], [-5.12, 5.46, 39.18], [-6.67, 8.29, 38.59], [-7.78, 6.08, 38.44], [-4.06, 7.66, 37.87], [-4.01, 5.59, 37.37], [-5.3, 8.99, 37.02], [-5.82, 5.78, 36.51], [-2.64, 6.28, 35.95], [-3.75, 4.07, 35.79], [-4.73, 8.03, 35.21], [-6.4, 6.77, 34.7], [-2.92, 7.8, 34.35], [-5.12, 5.46, 33.84], [-6.67, 8.29, 33.26], [-7.78, 6.08, 33.1], [-4.06, 7.66, 32.54], [-4.02, 5.59, 32.03], [-5.3, 8.99, 31.68], [-5.82, 5.78, 31.18], [-2.62, 6.23, 30.58], [-3.75, 4.05, 30.43], [-4.67, 7.87, 29.93], [-6.35, 6.78, 29.4], [-2.92, 7.7, 28.94], [-5.31, 5.27, 28.45], [-6.55, 8.44, 28.15], [-7.7, 6.2, 27.63], [-4.2, 7.36, 27.21], [-4.16, 5.39, 26.73], [-4.97, 9.09, 26.68], [-5.84, 5.23, 25.64], [-3.3, 4.43, 25.24], [-5.74, 10.59, 46.32], [2.02, 9.69, 46.14], [0.29, 8.99, 45.35], [-0.71, 1.26, 45.15], [1.29, 7.55, 44.46], [-0.12, 10.56, 44.16], [-1.2, 8.34, 43.67], [2.41, 9.81, 43.3], [2.6, 7.83, 42.71], [-3.07, 2.39, 42.38], [0.81, 7.93, 41.82], [4.0, 8.49, 41.36], [2.89, 6.29, 41.08], [-2.52, 1.4, 40.55], [0.23, 8.98, 40.04], [-0.71, 1.16, 39.69], [1.51, 7.67, 39.18], [-0.04, 10.5, 38.59], [-1.15, 8.29, 38.44], [-1.85, 1.03, 37.87], [2.62, 7.8, 37.37], [-3.09, 2.36, 37.02], [0.81, 7.99, 36.51], [3.99, 8.49, 35.95], [2.88, 6.28, 35.79], [-2.52, 1.4, 35.21], [0.23, 8.98, 34.7], [-0.71, 1.17, 34.35], [1.51, 7.67, 33.84], [-0.04, 10.5, 33.26], [-1.15, 8.29, 33.1], [-1.85, 1.03, 32.54], [2.61, 7.8, 32.03], [-3.09, 2.36, 31.68], [0.81, 7.99, 31.18], [3.98, 8.52, 30.63], [2.92, 6.3, 30.39], [-2.54, 1.43, 29.83], [0.23, 9.0, 29.39], [-0.74, 1.31, 28.99], [1.39, 7.74, 28.4], [-0.42, 10.39, 28.13], [-1.35, 8.27, 27.42], [-1.95, 1.17, 27.1], [2.55, 8.07, 26.61], [-2.68, 2.65, 25.83], [0.81, 7.8, 25.65], [4.18, 8.47, 25.38], [-7.95, 6.16, 46.32], [-0.19, 5.27, 46.14], [-1.92, 4.57, 45.35], [1.5, 5.68, 45.15], [-0.92, 3.13, 44.46], [-2.33, 6.14, 44.16], [-3.41, 3.92, 43.67], [0.2, 5.39, 43.3], [0.38, 3.41, 42.71], [-0.86, 6.81, 42.38], [-1.4, 3.51, 41.82], [1.79, 4.07, 41.36], [0.68, 1.87, 41.08], [-0.31, 5.82, 40.55], [-1.98, 4.56, 40.04], [1.5, 5.59, 39.69], [-0.7, 3.25, 39.18], [-2.25, 6.08, 38.59], [-3.36, 3.87, 38.44], [0.36, 5.45, 37.87], [0.41, 3.38, 37.37], [-0.88, 6.78, 37.02], [-1.4, 3.57, 36.51], [1.78, 4.07, 35.95], [0.67, 1.86, 35.79], [-0.31, 5.82, 35.21], [-1.98, 4.56, 34.7], [1.5, 5.59, 34.35], [-0.7, 3.25, 33.84], [-2.25, 6.08, 33.26], [-3.36, 3.87, 33.1], [0.36, 5.45, 32.54], [0.4, 3.38, 32.03], [-0.88, 6.78, 31.68], [-1.4, 3.57, 31.18], [1.79, 4.09, 30.65], [0.7, 1.87, 30.4], [-0.32, 5.83, 29.83], [-1.98, 4.52, 29.32], [1.49, 5.71, 29.04], [-0.64, 3.33, 28.41], [-2.25, 5.97, 27.81], [-3.37, 3.67, 27.71], [0.41, 5.49, 27.14], [0.79, 3.58, 26.67], [-0.77, 6.78, 26.28], [-0.72, 3.31, 25.46], [-6.49, 8.56, 25.5]], "relaxed_positions_A": [[-2.21, 6.63, 7.52], [-4.42, 4.42, 7.44], [-4.42, 4.43, 10.56], [-2.21, 6.63, 10.58], [-2.21, 6.63, 13.69], [-4.42, 4.42, 13.69], [-4.42, 4.42, 16.82], [-2.21, 6.63, 16.82], [-2.23, 6.64, 19.86], [-4.4, 4.45, 20.01], [-4.71, 4.41, 23.26], [-2.02, 6.83, 24.11], [-2.21, 11.05, 7.52], [-4.42, 8.84, 7.44], [-4.42, 8.85, 10.56], [-2.21, 11.05, 10.58], [-2.21, 11.05, 13.69], [-4.42, 8.84, 13.69], [-4.42, 8.84, 16.82], [-2.21, 11.05, 16.82], [-2.22, 11.05, 19.95], [-4.41, 8.8, 20.0], [-4.56, 8.93, 23.24], [-2.28, 11.05, 22.95], [-6.63, 6.63, 7.52], [0.0, 0.0, 7.44], [-8.84, 4.43, 10.56], [-6.63, 6.63, 10.58], [-6.63, 6.63, 13.69], [0.0, 0.0, 13.69], [0.0, 0.0, 16.82], [-6.63, 6.63, 16.82], [-6.66, 6.62, 19.92], [4.37, 8.83, 19.85], [-4.49, 13.16, 22.91], [-6.76, 6.58, 22.9], [2.21, 6.63, 7.52], [0.0, 4.42, 7.44], [0.0, 4.43, 10.56], [2.21, 6.63, 10.58], [2.21, 6.63, 13.69], [0.0, 4.42, 13.69], [0.0, 4.42, 16.82], [2.21, 6.63, 16.82], [2.18, 6.6, 19.94], [-0.09, 4.43, 19.97], [0.03, 4.31, 23.13], [2.13, 6.61, 22.95], [-2.21, 2.21, 7.52], [0.0, 8.84, 7.44], [0.0, 8.85, 10.56], [-2.21, 2.21, 10.58], [-2.21, 2.21, 13.69], [0.0, 8.84, 13.69], [0.0, 8.84, 16.82], [-2.21, 2.21, 16.82], [-2.26, 2.2, 19.93], [-0.04, 8.82, 20.0], [0.08, 8.94, 23.28], [-2.23, 2.17, 23.05], [-1.27, 8.37, 46.32], [-2.35, 11.9, 46.13], [-4.08, 11.19, 45.35], [-5.08, 3.46, 45.15], [-3.08, 9.76, 44.46], [-4.49, 12.77, 44.15], [-5.57, 10.55, 43.67], [-1.95, 12.01, 43.3], [-1.77, 10.03, 42.71], [-7.43, 4.59, 42.37], [-3.56, 10.14, 41.82], [-0.36, 10.7, 41.36], [-1.47, 8.49, 41.08], [-6.89, 3.61, 40.55], [-4.13, 11.19, 40.04], [-5.08, 3.37, 39.68], [-2.86, 9.88, 39.17], [-4.41, 12.71, 38.59], [-5.51, 10.5, 38.43], [-6.21, 3.24, 37.87], [-1.75, 10.01, 37.37], [-7.46, 4.57, 37.01], [-3.56, 10.2, 36.51], [-0.38, 10.7, 35.95], [-1.48, 8.48, 35.79], [-6.89, 3.61, 35.21], [-4.13, 11.19, 34.7], [-5.08, 3.37, 34.35], [-2.86, 9.88, 33.84], [-4.41, 12.71, 33.25], [-5.52, 10.5, 33.1], [-6.21, 3.24, 32.53], [-1.75, 10.01, 32.03], [-7.46, 4.57, 31.68], [-3.56, 10.2, 31.17], [-0.37, 10.68, 30.69], [-1.52, 8.49, 30.38], [-6.89, 3.52, 29.91], [-4.13, 11.27, 29.33], [-5.06, 3.32, 29.07], [-3.3, 9.67, 28.33], [-4.48, 12.9, 28.04], [-5.59, 10.76, 27.61], [-2.1, 11.9, 27.26], [-1.62, 10.12, 26.5], [-7.45, 4.56, 26.43], [-3.38, 9.65, 25.57], [-0.02, 10.52, 25.42], [-3.48, 3.95, 46.32], [-4.56, 7.48, 46.13], [-6.29, 6.77, 45.35], [-2.87, 7.88, 45.15], [-5.29, 5.34, 44.46], [-6.7, 8.35, 44.15], [-7.78, 6.13, 43.67], [-4.16, 7.59, 43.3], [-3.98, 5.61, 42.71], [-5.22, 9.01, 42.37], [-5.77, 5.72, 41.82], [-2.57, 6.28, 41.36], [-3.68, 4.07, 41.08], [-4.68, 8.03, 40.55], [-6.34, 6.77, 40.04], [-2.87, 7.79, 39.68], [-5.07, 5.46, 39.17], [-6.62, 8.29, 38.59], [-7.73, 6.08, 38.43], [-4.0, 7.66, 37.87], [-3.96, 5.59, 37.37], [-5.25, 8.99, 37.01], [-5.77, 5.78, 36.51], [-2.59, 6.28, 35.95], [-3.69, 4.06, 35.79], [-4.68, 8.03, 35.21], [-6.34, 6.77, 34.7], [-2.87, 7.79, 34.35], [-5.07, 5.46, 33.84], [-6.62, 8.29, 33.25], [-7.73, 6.08, 33.1], [-4.0, 7.66, 32.53], [-3.96, 5.59, 32.03], [-5.25, 8.99, 31.68], [-5.77, 5.78, 31.17], [-2.57, 6.23, 30.59], [-3.7, 4.06, 30.45], [-4.63, 7.88, 29.94], [-6.31, 6.78, 29.38], [-2.87, 7.7, 28.95], [-5.23, 5.3, 28.45], [-6.5, 8.44, 28.15], [-7.65, 6.2, 27.59], [-4.12, 7.37, 27.22], [-4.07, 5.4, 26.72], [-4.88, 9.11, 26.71], [-5.77, 5.23, 25.66], [-3.28, 4.38, 25.22], [-5.69, 10.58, 46.32], [2.07, 9.69, 46.13], [0.34, 8.98, 45.35], [-0.66, 1.25, 45.15], [1.34, 7.55, 44.46], [-0.07, 10.56, 44.15], [-1.15, 8.34, 43.67], [2.47, 9.8, 43.3], [2.65, 7.82, 42.71], [-3.01, 2.38, 42.37], [0.86, 7.93, 41.82], [4.06, 8.49, 41.36], [2.95, 6.28, 41.08], [-2.47, 1.4, 40.55], [0.29, 8.98, 40.04], [-0.66, 1.16, 39.68], [1.56, 7.67, 39.17], [0.01, 10.5, 38.59], [-1.09, 8.29, 38.43], [-1.79, 1.03, 37.87], [2.67, 7.8, 37.37], [-3.04, 2.36, 37.01], [0.86, 7.99, 36.51], [4.04, 8.49, 35.95], [2.94, 6.27, 35.79], [-2.47, 1.4, 35.21], [0.29, 8.98, 34.7], [-0.66, 1.16, 34.35], [1.56, 7.67, 33.84], [0.01, 10.5, 33.25], [-1.1, 8.29, 33.1], [-1.79, 1.03, 32.53], [2.67, 7.8, 32.03], [-3.04, 2.36, 31.68], [0.86, 7.99, 31.17], [4.03, 8.53, 30.64], [2.97, 6.3, 30.4], [-2.49, 1.44, 29.83], [0.26, 9.01, 29.37], [-0.7, 1.34, 28.96], [1.45, 7.75, 28.42], [-0.33, 10.44, 28.13], [-1.26, 8.3, 27.51], [-1.91, 1.19, 27.1], [2.61, 8.09, 26.62], [-2.63, 2.63, 25.76], [0.86, 7.85, 25.68], [4.2, 8.47, 25.38], [-7.9, 6.16, 46.32], [-0.14, 5.27, 46.13], [-1.87, 4.56, 45.35], [1.55, 5.67, 45.15], [-0.87, 3.13, 44.46], [-2.28, 6.14, 44.15], [-3.36, 3.92, 43.67], [0.26, 5.38, 43.3], [0.44, 3.4, 42.71], [-0.8, 6.8, 42.37], [-1.35, 3.51, 41.82], [1.85, 4.07, 41.36], [0.74, 1.86, 41.08], [-0.26, 5.82, 40.55], [-1.92, 4.56, 40.04], [1.55, 5.58, 39.68], [-0.65, 3.25, 39.17], [-2.2, 6.08, 38.59], [-3.3, 3.87, 38.43], [0.42, 5.45, 37.87], [0.46, 3.38, 37.37], [-0.83, 6.78, 37.01], [-1.35, 3.57, 36.51], [1.83, 4.07, 35.95], [0.73, 1.85, 35.79], [-0.26, 5.82, 35.21], [-1.92, 4.56, 34.7], [1.55, 5.58, 34.35], [-0.65, 3.25, 33.84], [-2.2, 6.08, 33.25], [-3.31, 3.87, 33.1], [0.42, 5.45, 32.53], [0.46, 3.38, 32.03], [-0.83, 6.78, 31.68], [-1.35, 3.57, 31.17], [1.83, 4.1, 30.66], [0.75, 1.87, 30.4], [-0.27, 5.85, 29.83], [-1.93, 4.51, 29.3], [1.54, 5.7, 29.03], [-0.55, 3.35, 28.43], [-2.17, 5.98, 27.82], [-3.32, 3.7, 27.73], [0.5, 5.48, 27.13], [0.89, 3.58, 26.61], [-0.69, 6.81, 26.33], [-0.67, 3.34, 25.47], [-6.36, 8.57, 25.5]], "largest_force_eV_per_A": 0.05}, "notes_on_the_results": {"warnings": ["HfZrO₄'s bare levels, and so the dipole, are those of its partly filled plane, and may be far from a real surface's. So may the line-up, where the crystals hardly bond.", "The joined cell has rearranged, moving an atom of O in HfZrO₄ by 2.0 Å, and another search could end elsewhere."]}, "run_times": ["structure search with the learned potential PET-MAD and D3 (252 atoms): 1,606 s on 16 vCPUs (AMD EPYC).", "r²SCAN+rVV10 potentials and edges of a bulk crystal in our DFT code, 2 runs (2 to 12 atoms): 7 to 9 s each on 16 vCPUs (AMD EPYC, Intel Xeon).", "HSE06 band edges of a bulk crystal in our DFT code, 2 runs (2 to 12 atoms): 6 to 15 s each on 16 vCPUs (AMD EPYC, Intel Xeon).", "r²SCAN+rVV10 relaxation of a slab in our DFT code, 5 runs (60 to 252 atoms): 25 to 2,450 s each on 16 vCPUs (AMD EPYC, Intel Xeon).", "r²SCAN+rVV10 single point of a slab in our DFT code, 5 runs (60 to 252 atoms): 14 to 382 s each on 16 vCPUs (AMD EPYC, Intel Xeon)."]}